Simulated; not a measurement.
{"formula": "Ca5Al2N4", "space_group": "Cmce", "property": "magnetic ground state among collinear orders", "method": {"name": "r²SCAN", "program": "dft", "known_error": "On metals with no moment on V to Ni or in an f shell in our tests, it told rightly whether a magnet has a net moment or is an antiferromagnet in 4 of 7, gave moments to 7 of 18 that have no magnetic order, and made weak magnets' moments several times too large. Its competing phases and elements may have used any of our builds. Put on one zero, their energies agreed within 0.13 meV per atom in nine of ten, but about one magnetic run in fifty ended in another state."}, "notes": ["The moments are spins alone, and a site's is that within a sphere whose radius is about 0.4 of its atom's shortest bond.", "A label such as Ca2 counts that element's sites, in the structure's order.", "r²SCAN can give a metal moments that are too large, or that the real one lacks, and can choose the wrong order."], "caution": "Some of these results are doubtful; see the notes after them.", "values": {"magnetic_order": "antiferromagnetic", "kind_of_order_is_decided_in_this_method": true, "net_moment_μB_per_formula_unit": 0.0, "site_moments_μB": {"Ca2": [0.01, -0.01], "Ca3": [0.01, -0.01], "N2": [0.01, -0.01, 0.0]}, "list_of_orders": [{"order": "the ground state's order (spins opposed in half of the Ca3–N2 pairs at 2.46 Å, none at 2.51 Å, all of the Ca2–Ca2 pairs at 4.85 Å and all of the Ca3–Ca3 pairs at 4.85 Å)", "energy_meV_per_magnetic_atom": -7.4}, {"order": "spins opposed in all of the Ca1–Ca1 pairs at 6.06 Å", "energy_meV_per_magnetic_atom": -0.2}, {"order": "an opposed order", "energy_meV_per_magnetic_atom": -0.2}, {"order": "parallel spins", "energy_meV_per_magnetic_atom": 0}]}, "structure": {"cell": {"a": 4.848, "b": 11.108, "c": 14.425}, "sites": [["Ca", "4a", 0, 0, 0], ["Ca", "8f", 0, 0.1151, 0.3274], ["Ca", "8f", 0, 0.228, 0.5789], ["Al", "8f", 0, 0.0898, 0.8146], ["N", "8f", 0, 0.0752, 0.158], ["N", "8f", 0, 0.1933, 0.916]], "relaxed_in": "r²SCAN", "starting_structure": "a guess, made by putting other elements into another crystal's structure, and relaxing or resizing it with learned potentials"}, "ground_state": {"method": "r²SCAN", "program": "dft", "energy_above_hull_meV_per_atom": 38}, "notes_on_the_results": {"notes": ["By their coarse meshes of k-points, the list's energies can be several meV off.", "Spins are opposed in half of the Ca3–N2 pairs at 2.46 Å and in none of the Ca2–N2 pairs at 2.48 Å. Each spin is spread over several atoms or lies between them. The spin density's absolute value adds up to 0.91 μB per formula unit, and the moments within atomic spheres, without their signs, to 0.07. The state that counts as parallel spins has a net moment of 0.92 μB per formula unit.", "This is the lowest state found from 19 collinear starts. The list's distances and energies, per magnetic atom, are from rougher runs with fewer k-points, on the structure relaxed from parallel spins. With the two compared states relaxed and with the full k-points, this state lies 7.1 meV per magnetic atom below parallel spins. Most of the moment lies outside the spheres of the atoms that count as magnetic, so these energies aren't couplings between those atoms' spins. The list leaves out the starts that lost their opposed spins, or that were compared only on other k-points. The atoms that count as magnetic here are 4/5 of the Ca and 1/4 of the N.", "The ground state's bands, in r²SCAN, touch or overlap only slightly, and that functional can close a real gap."]}}